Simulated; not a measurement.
{"series": "Tensile strength of grain boundaries of Ni (fcc) with B", "what_changes": "the boundary, and with it the coverage", "about": "These values are gathered from the members' own records, and the series may have further members that aren't given here. A pair of members is compared in the methods that have both. The methods disagree on it if two put it in opposite orders, each by more than any stated margin, and it's otherwise too close to tell if one is within that margin. Signs are counted likewise. A percentage is null where the mean size is within the margin. Agreement between methods doesn't show that they're right.", "quantities": [{"quantity": "the ideal tensile strength, in GPa", "methods_and_checks": ["Plane-wave PAW DFT in VASP 6.6.1 (our patched build, which its runs name), at 0 K, without vibrations or spin–orbit coupling. A periodic bicrystal is stretched along its boundaries' normal, with its width held at the bulk's and no shear strain, and its atoms are relaxed at each step. The strength is the highest normal stress on that path. r²SCAN, PBEsol and RPBE each have a path of their own, on their own lattice and with their own random shaking. The cell is too small for a crack or a dislocation to start locally, so this is an ideal strength, far above a real one. In our tests, other shaking and a finer k-mesh changed 15 strengths of six boundaries by a median 2%, but one by over 10% (Cu with Bi), and moved Cu's stresses before the peak by up to 9% of its strength, and Al's by about 5%. Merely rerunning an Ir boundary that rearranges changed its strength by up to 12%. Doubling the cell's narrow side lowered the strength of Mo's Σ5 (310) by 11%, and made the Σ3 (111) of Mo and W give way sooner too, but didn't change that of NiAl's Σ5 (310). A second code, our DFT code, with the unstretched cell's height and shear relaxed, gave seven r²SCAN strengths from 5% lower to 0.5% higher. This sort passed its lab check, of the sign of a guest's effect in metals, but with no margin. By the median of two or three boundaries, r²SCAN had the right sign for 36 of 37 pairs of guest and metal that mechanical tests find embrittled, and for 4 of 6 that they find strengthened. Three of those six changes are within 2% of zero, and it wrongly has Th weaken Ir by about 30%. Two more pairs had too few values. Most of the measurements are loose, and the strengths' sizes are unchecked."], "members": [{"member": "Σ5 (210)[001] symmetric tilt boundary, at 7.4 atoms per nm²"}, {"member": "Σ5 (310)[001] symmetric tilt boundary, at 5.2 atoms per nm²"}]}, {"quantity": "its change from that of the clean boundary, in per cent", "methods_and_checks": ["Plane-wave PAW DFT in VASP 6.6.1 (our patched build, which its runs name), at 0 K, without vibrations or spin–orbit coupling. A periodic bicrystal is stretched along its boundaries' normal, with its width held at the bulk's and no shear strain, and its atoms are relaxed at each step. The strength is the highest normal stress on that path. r²SCAN, PBEsol and RPBE each have a path of their own, on their own lattice and with their own random shaking. The cell is too small for a crack or a dislocation to start locally, so this is an ideal strength, far above a real one. In our tests, other shaking and a finer k-mesh changed 15 strengths of six boundaries by a median 2%, but one by over 10% (Cu with Bi), and moved Cu's stresses before the peak by up to 9% of its strength, and Al's by about 5%. Merely rerunning an Ir boundary that rearranges changed its strength by up to 12%. Doubling the cell's narrow side lowered the strength of Mo's Σ5 (310) by 11%, and made the Σ3 (111) of Mo and W give way sooner too, but didn't change that of NiAl's Σ5 (310). A second code, our DFT code, with the unstretched cell's height and shear relaxed, gave seven r²SCAN strengths from 5% lower to 0.5% higher. This sort passed its lab check, of the sign of a guest's effect in metals, but with no margin. By the median of two or three boundaries, r²SCAN had the right sign for 36 of 37 pairs of guest and metal that mechanical tests find embrittled, and for 4 of 6 that they find strengthened. Three of those six changes are within 2% of zero, and it wrongly has Th weaken Ir by about 30%. Two more pairs had too few values. Most of the measurements are loose, and the strengths' sizes are unchecked."], "members": [{"member": "Σ5 (210)[001] symmetric tilt boundary, at 7.4 atoms per nm²"}, {"member": "Σ5 (310)[001] symmetric tilt boundary, at 5.2 atoms per nm²"}]}]}